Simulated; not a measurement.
{"series": "Single impacts of Ar at 50 eV on α-cristobalite SiO₂(101) with 4.9 F per nm², along the normal", "what_changes": "the aim", "about": "These values are gathered from the members' own records, and the series may have further members that aren't given here. A pair of members is compared in the methods that have both. The methods disagree on it if two put it in opposite orders, each by more than any stated margin, and it's otherwise too close to tell if one is within that margin. Signs are counted likewise. A percentage is null where the mean size is within the margin. Agreement between methods doesn't show that they're right.", "quantities": [{"quantity": "the share of its energy that the projectile takes away, in %", "methods_and_checks": ["Each value is from one trajectory of a neutral atom into a slab at rest, by Born–Oppenheimer dynamics in VASP in the functional that is named. It hasn't been checked against measurements. The periodic cells are small, which can change what leaves and the damage. Such cells were tested against much larger ones with Ar, on a learned potential. Where either cell lost an atom off its top, both lost as many in about 70%. The counts of broken bonds differed by 28% of their mean. Bonds are judged by distance."], "members": [{"member": "a point 0.1 Å from the highest Si atom", "note": "In r²SCAN: The Ar is reflected, and keeps 3.87 eV (7.7% of its energy). Nothing else leaves within 227 fs. Once relaxed, atoms of the slab that have moved by over 1 Å: 1 Si, 1 O and 1 F (the deepest began 2.5 Å beneath the host's top). The furthest move is 7.53 Å. Bonds between its remaining atoms that are broken: 1 Si–F. New ones: 1 Si–O and 1 Si–F (1.67 to 1.86 Å).", "r²SCAN": 7.7}, {"member": "point 1 of an evenly scattered sequence", "note": "In r²SCAN: The Ar is reflected, and keeps 2.75 eV (5.5% of its energy). Nothing else leaves within 340 fs. Once relaxed, atoms of the slab that have moved by over 1 Å: 1 O and 1 F (the deepest began 1.0 Å beneath the host's top). The furthest move is 2.42 Å. Bonds between its remaining atoms that are broken: 1 Si–O. New ones: 1 Si–F (1.66 Å).", "r²SCAN": 5.5}]}, {"quantity": "the projectile's greatest depth beneath the host's highest atom, in Å", "methods_and_checks": ["Each value is from one trajectory of a neutral atom into a slab at rest, by Born–Oppenheimer dynamics in VASP in the functional that is named. It hasn't been checked against measurements."], "members": [{"member": "a point 0.1 Å from the highest Si atom", "r²SCAN": -0.92}, {"member": "point 1 of an evenly scattered sequence", "r²SCAN": 0.07}]}, {"quantity": "the greatest kinetic energy of any of the slab's atoms, in eV", "methods_and_checks": ["Each value is from one trajectory of a neutral atom into a slab at rest, by Born–Oppenheimer dynamics in VASP in the functional that is named. It hasn't been checked against measurements."], "members": [{"member": "a point 0.1 Å from the highest Si atom", "r²SCAN": 23.04}, {"member": "point 1 of an evenly scattered sequence", "r²SCAN": 12.51}]}, {"quantity": "the potential energy at the step with the greatest force on the projectile, in eV", "methods_and_checks": ["Single points in VASP on structures from one r²SCAN trajectory for each member, counted from the slab at rest and the projectile far away. All the methods share those structures, and what an impact leaves is partly chance, so their agreement doesn't make a jump between members a trend. No such energy has been checked against a measurement."], "members": [{"member": "a point 0.1 Å from the highest Si atom", "r²SCAN": 14.28, "r²SCAN+rVV10": 14.18, "PBEsol": 13.65, "RPBE": 14.57}, {"member": "point 1 of an evenly scattered sequence", "r²SCAN": 16.09, "r²SCAN+rVV10": 15.97, "PBEsol": 15.51, "RPBE": 16.46, "HSE06": 16.04}], "agreement": {"margin": 0.2, "all methods": {"on_each_member's_sign": {"agree": 2, "disagree": 0}, "on_each_pair's_order": {"agree": 1, "disagree": 0}}, "r²SCAN+rVV10 against r²SCAN": {"on_each_member's_sign": {"agree": 2, "disagree": 0}, "on_each_pair's_order": {"agree": 1, "disagree": 0}, "mean_difference": -0.11, "mean_absolute_difference_as_percent_of_the_mean_size": 0.7, "mean_absolute_difference_in_changes_between_members_as_percent_of_their_mean_size": 1.1}, "PBEsol against r²SCAN": {"on_each_member's_sign": {"agree": 2, "disagree": 0}, "on_each_pair's_order": {"agree": 1, "disagree": 0}, "mean_difference": -0.605, "mean_absolute_difference_as_percent_of_the_mean_size": 4.0, "mean_absolute_difference_in_changes_between_members_as_percent_of_their_mean_size": 2.8}, "RPBE against r²SCAN": {"on_each_member's_sign": {"agree": 2, "disagree": 0}, "on_each_pair's_order": {"agree": 1, "disagree": 0}, "mean_difference": 0.33, "mean_absolute_difference_as_percent_of_the_mean_size": 2.2, "mean_absolute_difference_in_changes_between_members_as_percent_of_their_mean_size": 4.4}}}, {"quantity": "the lasting energy of the relaxed slab and of all that left it, in eV", "methods_and_checks": ["Single points in VASP on structures from one r²SCAN trajectory for each member, counted from the slab at rest and the projectile far away. All the methods share those structures, and what an impact leaves is partly chance, so their agreement doesn't make a jump between members a trend. No such energy has been checked against a measurement. The periodic cells are small, which can change what leaves and the damage. Such cells were tested against much larger ones with Ar, on a learned potential. Where either cell lost an atom off its top, both lost as many in about 70%. The counts of broken bonds differed by 28% of their mean. Bonds are judged by distance."], "members": [{"member": "a point 0.1 Å from the highest Si atom", "r²SCAN": 4.36, "r²SCAN+rVV10": 4.31, "PBEsol": 3.82, "RPBE": 4.1}, {"member": "point 1 of an evenly scattered sequence", "r²SCAN": 3.39, "r²SCAN+rVV10": 3.37, "PBEsol": 3.08, "RPBE": 3.15}], "agreement": {"margin": 0.3, "all methods": {"on_each_member's_sign": {"agree": 2, "disagree": 0}, "on_each_pair's_order": {"agree": 1, "disagree": 0}}, "r²SCAN+rVV10 against r²SCAN": {"on_each_member's_sign": {"agree": 2, "disagree": 0}, "on_each_pair's_order": {"agree": 1, "disagree": 0}, "mean_difference": -0.035, "mean_absolute_difference_as_percent_of_the_mean_size": 0.9, "mean_absolute_difference_in_changes_between_members_as_percent_of_their_mean_size": 3.1}, "PBEsol against r²SCAN": {"on_each_member's_sign": {"agree": 2, "disagree": 0}, "on_each_pair's_order": {"agree": 1, "disagree": 0}, "mean_difference": -0.425, "mean_absolute_difference_as_percent_of_the_mean_size": 11.0, "mean_absolute_difference_in_changes_between_members_as_percent_of_their_mean_size": 23.7}, "RPBE against r²SCAN": {"on_each_member's_sign": {"agree": 2, "disagree": 0}, "on_each_pair's_order": {"agree": 1, "disagree": 0}, "mean_difference": -0.25, "mean_absolute_difference_as_percent_of_the_mean_size": 6.5, "mean_absolute_difference_in_changes_between_members_as_percent_of_their_mean_size": 2.1}}}]}